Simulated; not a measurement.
{"series": "Clusters of 3 atoms on bare MgO(100)", "what_changes": "the metal", "about": "These values are gathered from the members' own records, and the series may have further members that aren't given here. A pair of members is compared in the methods that have both. The methods disagree on it if two put it in opposite orders, each by more than any stated margin, and it's otherwise too close to tell if one is within that margin. Signs are counted likewise. A percentage is null where the mean size is within the margin. Agreement between methods doesn't show that they're right.", "quantities": [{"quantity": "heaped less flat, for the whole cluster (positive if flat is lower), in eV", "methods_and_checks": ["Slab DFT in our DFT code, on the lowest flat and heaped clusters that a search with learned potentials and DFT found. Each semilocal method relaxed those, and any hybrid's or VASP's values are single points. A positive binding is a gain. One that breaks or much stretches a bond of the slab counts as reacted, and is used only where no other was found, or where most clusters react. A cluster is heaped if an atom sits on top of others, or stands over 1.2 Å above one and clearly further from the slab, so an upright one counts. Any other is called flat, and can be tilted, puckered or even three-dimensional. Either may be a saddle. This method missed our own marks against measurements. In r²SCAN+rVV10, dimers' binding on metals had a median error of 47% (0.09 eV; always guessing the measured median gives 34%), too strong in 6 of 14, with the right sign in 10 of 11 changes over 0.1 eV. Lone atoms' binding, nearly all on metals, had a median error of 26% (0.53 eV; always guessing the measured median gives 15%), too strong in 21 of 26, with the right sign in 48 of 62 changes over 0.1 eV. Whether the flat cluster of six is the lower gave the observed wetting in 50 of 59 pairs, and wrongly said 'wets' in 9 and 'does not wet' in 0, while guessing that metals alone are wetted gets 50. No nitride, silica or passivated face was among these. The search can miss a form's lowest cluster, and the slab, its mesh or a sheet's cell can be too small. A search of twice the effort from another seed, on 25 random pairs whose surface mostly stays intact, ended over 0.1 eV lower for 8 of 129 structures and as much higher for 1 (by at most 1.2 eV, or 11% of that one's binding against free atoms). It found 6 forms that the first hadn't, and missed 3. With a denser mesh (and a metal one layer thicker) or a wider sheet, the binding per atom of 12 clusters of four against free atoms moved by at most 0.09 eV (2%). Heaped less flat moved by at most 0.11 eV (10% of its mean size), but for one case whose new search missed the lowest heap, by 2.0 eV."], "members": [{"member": "Ag", "note": "Its flat form's atoms differ in height by 1.2 Å, so that form isn't a level layer.", "r²SCAN+rVV10": -0.18, "PBEsol": -0.22, "rev-vdW-DF2": -0.11}, {"member": "Al", "r²SCAN+rVV10": 0.02, "PBEsol": 0.01, "rev-vdW-DF2": 0.05}, {"member": "Au", "note": "Its flat form's atoms differ in height by 1.2 Å, so that form isn't a level layer. Its own record lists doubts.", "r²SCAN+rVV10": -0.27, "PBEsol": -0.32, "rev-vdW-DF2": -0.22}, {"member": "Bi", "note": "Its flat form's atoms differ in height by 0.8 Å, so that form isn't a level layer.", "r²SCAN+rVV10": 0.48, "rev-vdW-DF2": 0.43}, {"member": "Co", "note": "Its flat form's atoms differ in height by 1.1 Å, so that form isn't a level layer.", "r²SCAN+rVV10": -0.22}, {"member": "Cu", "note": "Its flat form's atoms differ in height by 1.1 Å, so that form isn't a level layer.", "r²SCAN+rVV10": -0.25, "PBEsol": -0.26, "rev-vdW-DF2": -0.28}, {"member": "Fe", "note": "Its flat form's atoms differ in height by 0.9 Å, so that form isn't a level layer.", "r²SCAN+rVV10": 0.19}, {"member": "In", "r²SCAN+rVV10": 0.34, "PBEsol": 0.2, "rev-vdW-DF2": 0.28}, {"member": "Ir", "r²SCAN+rVV10": -0.68, "PBEsol": -0.44, "rev-vdW-DF2": -0.52}, {"member": "Mn", "r²SCAN+rVV10": 0.22, "PBEsol": -0.44, "rev-vdW-DF2": -0.4}, {"member": "Ni", "note": "Its own record lists doubts.", "r²SCAN+rVV10": -0.26, "PBEsol": -0.77, "rev-vdW-DF2": -0.78}, {"member": "Pt", "note": "Its own record lists doubts.", "r²SCAN+rVV10": -0.89, "PBEsol": -0.88, "rev-vdW-DF2": -0.89}, {"member": "Re", "note": "Its flat form's atoms differ in height by 0.9 Å, so that form isn't a level layer. Its own record lists doubts.", "r²SCAN+rVV10": -0.14, "PBEsol": -0.09, "rev-vdW-DF2": -0.14}, {"member": "Rh", "r²SCAN+rVV10": -0.07, "PBEsol": -0.56, "rev-vdW-DF2": -0.52}, {"member": "Ru", "r²SCAN+rVV10": -0.68, "PBEsol": -0.38, "rev-vdW-DF2": -0.73}, {"member": "Ti", "r²SCAN+rVV10": 1.34, "PBEsol": 0.9, "rev-vdW-DF2": 0.86}], "agreement": {"margin": 0.05, "all methods": {"on_each_member's_sign": {"agree": 12, "disagree": 1, "too_close_to_tell": 1}, "on_each_pair's_order": {"agree": 70, "disagree": 16, "too_close_to_tell": 5}}, "rev-vdW-DF2 against r²SCAN+rVV10": {"on_each_member's_sign": {"agree": 12, "disagree": 1, "too_close_to_tell": 1}, "on_each_pair's_order": {"agree": 74, "disagree": 10, "too_close_to_tell": 7}, "mean_difference": -0.139, "mean_absolute_difference_as_percent_of_the_mean_size": 44.2, "mean_absolute_difference_in_changes_between_members_as_percent_of_their_mean_size": 44.8}, "PBEsol against r²SCAN+rVV10": {"on_each_member's_sign": {"agree": 11, "disagree": 1, "too_close_to_tell": 1}, "on_each_pair's_order": {"agree": 57, "disagree": 14, "too_close_to_tell": 7}, "mean_difference": -0.135, "mean_absolute_difference_as_percent_of_the_mean_size": 55.2, "mean_absolute_difference_in_changes_between_members_as_percent_of_their_mean_size": 56.8}}}, {"quantity": "binding per atom, against lone adatoms, in eV", "methods_and_checks": ["Slab DFT in our DFT code, on the lowest flat and heaped clusters that a search with learned potentials and DFT found. Each semilocal method relaxed those, and any hybrid's or VASP's values are single points. A positive binding is a gain. One that breaks or much stretches a bond of the slab counts as reacted, and is used only where no other was found, or where most clusters react. A cluster is heaped if an atom sits on top of others, or stands over 1.2 Å above one and clearly further from the slab, so an upright one counts. Any other is called flat, and can be tilted, puckered or even three-dimensional. Either may be a saddle. This method missed our own marks against measurements. In r²SCAN+rVV10, dimers' binding on metals had a median error of 47% (0.09 eV; always guessing the measured median gives 34%), too strong in 6 of 14, with the right sign in 10 of 11 changes over 0.1 eV. Lone atoms' binding, nearly all on metals, had a median error of 26% (0.53 eV; always guessing the measured median gives 15%), too strong in 21 of 26, with the right sign in 48 of 62 changes over 0.1 eV. Whether the flat cluster of six is the lower gave the observed wetting in 50 of 59 pairs, and wrongly said 'wets' in 9 and 'does not wet' in 0, while guessing that metals alone are wetted gets 50. No nitride, silica or passivated face was among these. The search can miss a form's lowest cluster, and the slab, its mesh or a sheet's cell can be too small. A search of twice the effort from another seed, on 25 random pairs whose surface mostly stays intact, ended over 0.1 eV lower for 8 of 129 structures and as much higher for 1 (by at most 1.2 eV, or 11% of that one's binding against free atoms). It found 6 forms that the first hadn't, and missed 3. With a denser mesh (and a metal one layer thicker) or a wider sheet, the binding per atom of 12 clusters of four against free atoms moved by at most 0.09 eV (2%). Heaped less flat moved by at most 0.11 eV (10% of its mean size), but for one case whose new search missed the lowest heap, by 2.0 eV."], "members": [{"member": "Ag", "note": "Its flat form's atoms differ in height by 1.2 Å, so that form isn't a level layer.", "r²SCAN+rVV10": 0.77, "PBEsol": 0.86, "rev-vdW-DF2": 0.75}, {"member": "Al", "r²SCAN+rVV10": 0.83, "PBEsol": 0.92, "rev-vdW-DF2": 0.8}, {"member": "Au", "note": "Its flat form's atoms differ in height by 1.2 Å, so that form isn't a level layer. Its own record lists doubts.", "r²SCAN+rVV10": 0.81, "PBEsol": 0.95, "rev-vdW-DF2": 0.84}, {"member": "Bi", "note": "Its flat form's atoms differ in height by 0.8 Å, so that form isn't a level layer.", "r²SCAN+rVV10": 1.42, "PBEsol": 1.58, "rev-vdW-DF2": 1.52}, {"member": "Co", "note": "Its flat form's atoms differ in height by 1.1 Å, so that form isn't a level layer.", "r²SCAN+rVV10": 0.76, "PBEsol": 1.53, "rev-vdW-DF2": 1.33}, {"member": "Cu", "note": "Its flat form's atoms differ in height by 1.1 Å, so that form isn't a level layer.", "r²SCAN+rVV10": 0.83, "PBEsol": 0.93, "rev-vdW-DF2": 0.84}, {"member": "Fe", "note": "Its flat form's atoms differ in height by 0.9 Å, so that form isn't a level layer.", "r²SCAN+rVV10": 0.54, "PBEsol": 1.25, "rev-vdW-DF2": 1.06}, {"member": "In", "r²SCAN+rVV10": 0.77, "PBEsol": 0.85, "rev-vdW-DF2": 0.75}, {"member": "Ir", "r²SCAN+rVV10": 1.97, "PBEsol": 2.2, "rev-vdW-DF2": 1.99}, {"member": "Mg", "r²SCAN+rVV10": 0.15, "PBEsol": 0.16, "rev-vdW-DF2": 0.08}, {"member": "Mn", "r²SCAN+rVV10": 0.52, "PBEsol": 0.74, "rev-vdW-DF2": 0.59}, {"member": "Mo", "r²SCAN+rVV10": 1.66, "PBEsol": 2.81, "rev-vdW-DF2": 2.59}, {"member": "Nb", "note": "Its own record lists doubts.", "r²SCAN+rVV10": 1.83, "PBEsol": 2.61, "rev-vdW-DF2": 2.44}, {"member": "Ni", "note": "Its own record lists doubts.", "r²SCAN+rVV10": 1.05, "PBEsol": 1.03, "rev-vdW-DF2": 0.94}, {"member": "Pt", "note": "Its own record lists doubts.", "r²SCAN+rVV10": 1.0, "PBEsol": 1.05, "rev-vdW-DF2": 0.94}, {"member": "Re", "note": "Its flat form's atoms differ in height by 0.9 Å, so that form isn't a level layer. Its own record lists doubts.", "r²SCAN+rVV10": 2.29, "PBEsol": 2.88, "rev-vdW-DF2": 2.69}, {"member": "Rh", "r²SCAN+rVV10": 1.3, "PBEsol": 1.55, "rev-vdW-DF2": 1.44}, {"member": "Ru", "r²SCAN+rVV10": 1.83, "PBEsol": 2.14, "rev-vdW-DF2": 2.0}, {"member": "Sb", "note": "Its flat form's atoms differ in height by 0.9 Å, so that form isn't a level layer.", "r²SCAN+rVV10": 1.46, "PBEsol": 1.6, "rev-vdW-DF2": 1.53}, {"member": "Sn", "note": "Its own record lists doubts.", "r²SCAN+rVV10": 0.95, "PBEsol": 1.18, "rev-vdW-DF2": 1.07}, {"member": "Ta", "r²SCAN+rVV10": 2.41, "PBEsol": 2.74, "rev-vdW-DF2": 2.55}, {"member": "Ti", "r²SCAN+rVV10": 0.95, "PBEsol": 1.38, "rev-vdW-DF2": 1.18}, {"member": "W", "note": "Its flat form's atoms differ in height by 0.8 Å, so that form isn't a level layer. Its own record lists doubts.", "r²SCAN+rVV10": 2.44, "PBEsol": 3.03, "rev-vdW-DF2": 2.8}, {"member": "Zn", "r²SCAN+rVV10": 0.19, "PBEsol": 0.22, "rev-vdW-DF2": 0.09}], "agreement": {"margin": 0.04, "all methods": {"on_each_member's_sign": {"agree": 24, "disagree": 0}, "on_each_pair's_order": {"agree": 233, "disagree": 25, "too_close_to_tell": 18}}, "PBEsol against r²SCAN+rVV10": {"on_each_member's_sign": {"agree": 24, "disagree": 0}, "on_each_pair's_order": {"agree": 234, "disagree": 25, "too_close_to_tell": 17}, "mean_difference": 0.311, "mean_absolute_difference_as_percent_of_the_mean_size": 26.1, "mean_absolute_difference_in_changes_between_members_as_percent_of_their_mean_size": 43.1}, "rev-vdW-DF2 against r²SCAN+rVV10": {"on_each_member's_sign": {"agree": 24, "disagree": 0}, "on_each_pair's_order": {"agree": 235, "disagree": 23, "too_close_to_tell": 18}, "mean_difference": 0.17, "mean_absolute_difference_as_percent_of_the_mean_size": 17.1, "mean_absolute_difference_in_changes_between_members_as_percent_of_their_mean_size": 37.2}}}, {"quantity": "energy per atom over the bulk metal, in eV", "methods_and_checks": ["Slab DFT in our DFT code, on the lowest flat and heaped clusters that a search with learned potentials and DFT found. Each semilocal method relaxed those, and any hybrid's or VASP's values are single points. A positive binding is a gain. One that breaks or much stretches a bond of the slab counts as reacted, and is used only where no other was found, or where most clusters react. A cluster is heaped if an atom sits on top of others, or stands over 1.2 Å above one and clearly further from the slab, so an upright one counts. Any other is called flat, and can be tilted, puckered or even three-dimensional. Either may be a saddle. This method missed our own marks against measurements. In r²SCAN+rVV10, dimers' binding on metals had a median error of 47% (0.09 eV; always guessing the measured median gives 34%), too strong in 6 of 14, with the right sign in 10 of 11 changes over 0.1 eV. Lone atoms' binding, nearly all on metals, had a median error of 26% (0.53 eV; always guessing the measured median gives 15%), too strong in 21 of 26, with the right sign in 48 of 62 changes over 0.1 eV. Whether the flat cluster of six is the lower gave the observed wetting in 50 of 59 pairs, and wrongly said 'wets' in 9 and 'does not wet' in 0, while guessing that metals alone are wetted gets 50. No nitride, silica or passivated face was among these. The search can miss a form's lowest cluster, and the slab, its mesh or a sheet's cell can be too small. A search of twice the effort from another seed, on 25 random pairs whose surface mostly stays intact, ended over 0.1 eV lower for 8 of 129 structures and as much higher for 1 (by at most 1.2 eV, or 11% of that one's binding against free atoms). It found 6 forms that the first hadn't, and missed 3. With a denser mesh (and a metal one layer thicker) or a wider sheet, the binding per atom of 12 clusters of four against free atoms moved by at most 0.09 eV (2%). Heaped less flat moved by at most 0.11 eV (10% of its mean size), but for one case whose new search missed the lowest heap, by 2.0 eV."], "members": [{"member": "Ag", "note": "Its flat form's atoms differ in height by 1.2 Å, so that form isn't a level layer.", "r²SCAN+rVV10": 1.65, "PBEsol": 1.6, "rev-vdW-DF2": 1.45}, {"member": "Al", "r²SCAN+rVV10": 1.44, "PBEsol": 1.49, "rev-vdW-DF2": 1.31}, {"member": "Au", "note": "Its flat form's atoms differ in height by 1.2 Å, so that form isn't a level layer. Its own record lists doubts.", "r²SCAN+rVV10": 1.66, "PBEsol": 1.61, "rev-vdW-DF2": 1.45}, {"member": "Co", "note": "Its flat form's atoms differ in height by 1.1 Å, so that form isn't a level layer.", "r²SCAN+rVV10": 2.53, "PBEsol": 2.73, "rev-vdW-DF2": 2.52}, {"member": "Cu", "note": "Its flat form's atoms differ in height by 1.1 Å, so that form isn't a level layer.", "r²SCAN+rVV10": 1.94, "PBEsol": 1.91, "rev-vdW-DF2": 1.72}, {"member": "Fe", "note": "Its flat form's atoms differ in height by 0.9 Å, so that form isn't a level layer.", "r²SCAN+rVV10": 2.64, "PBEsol": 2.73, "rev-vdW-DF2": 2.53}, {"member": "Ir", "r²SCAN+rVV10": 3.53, "PBEsol": 3.77, "rev-vdW-DF2": 3.54}, {"member": "Mg", "r²SCAN+rVV10": 1.12, "PBEsol": 1.08, "rev-vdW-DF2": 0.93}, {"member": "Mo", "r²SCAN+rVV10": 3.69, "PBEsol": 3.72, "rev-vdW-DF2": 3.58}, {"member": "Nb", "note": "Its own record lists doubts.", "r²SCAN+rVV10": 3.27, "PBEsol": 3.36, "rev-vdW-DF2": 3.25}, {"member": "Ni", "note": "Its own record lists doubts.", "r²SCAN+rVV10": 2.26, "PBEsol": 2.34, "rev-vdW-DF2": 2.13}, {"member": "Pt", "note": "Its own record lists doubts.", "r²SCAN+rVV10": 2.4, "PBEsol": 2.48, "rev-vdW-DF2": 2.31}, {"member": "Re", "note": "Its flat form's atoms differ in height by 0.9 Å, so that form isn't a level layer. Its own record lists doubts.", "r²SCAN+rVV10": 4.52, "PBEsol": 4.67, "rev-vdW-DF2": 4.44}, {"member": "Rh", "r²SCAN+rVV10": 2.97, "PBEsol": 3.15, "rev-vdW-DF2": 2.95}, {"member": "Ru", "r²SCAN+rVV10": 3.51, "PBEsol": 3.95, "rev-vdW-DF2": 3.72}, {"member": "Ta", "r²SCAN+rVV10": 3.95, "PBEsol": 3.98, "rev-vdW-DF2": 3.8}, {"member": "Ti", "r²SCAN+rVV10": 2.39, "PBEsol": 2.52, "rev-vdW-DF2": 2.42}, {"member": "W", "note": "Its flat form's atoms differ in height by 0.8 Å, so that form isn't a level layer. Its own record lists doubts.", "r²SCAN+rVV10": 4.54, "PBEsol": 4.47, "rev-vdW-DF2": 4.26}, {"member": "Zn", "r²SCAN+rVV10": 1.2, "PBEsol": 1.17, "rev-vdW-DF2": 0.85}], "agreement": {"margin": 0.04, "all methods": {"on_each_member's_sign": {"agree": 19, "disagree": 0}, "on_each_pair's_order": {"agree": 162, "disagree": 3, "too_close_to_tell": 6}}, "PBEsol against r²SCAN+rVV10": {"on_each_member's_sign": {"agree": 19, "disagree": 0}, "on_each_pair's_order": {"agree": 163, "disagree": 2, "too_close_to_tell": 6}, "mean_difference": 0.08, "mean_absolute_difference_as_percent_of_the_mean_size": 4.0, "mean_absolute_difference_in_changes_between_members_as_percent_of_their_mean_size": 11.1}, "rev-vdW-DF2 against r²SCAN+rVV10": {"on_each_member's_sign": {"agree": 19, "disagree": 0}, "on_each_pair's_order": {"agree": 163, "disagree": 2, "too_close_to_tell": 6}, "mean_difference": -0.108, "mean_absolute_difference_as_percent_of_the_mean_size": 5.0, "mean_absolute_difference_in_changes_between_members_as_percent_of_their_mean_size": 11.4}}}]}